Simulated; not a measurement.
{"material": "P6₃/mmc Be(0001) on Pm-3m SrTiO₃(110)", "family": "metals on semiconductors and insulators", "design": {"substrate": "SrTiO3", "film": "Be", "fit": 1}, "method": "One abrupt interface between two stoichiometric slabs in vacuum, at 0 K, with the film strained to the substrate. Each crystal was relaxed beforehand in r²SCAN+rVV10 in VASP. The learned potential PET-MAD ranked its faces and endings, and with D3 chose the arrangement, and but for a ferromagnet set the film's thinning and inner displacements and each slab's far face, which DFT holds as they are. r²SCAN+rVV10 in our DFT code (PAW, 480 eV, dipole correction) relaxed up to 6 Å on each side of the interface, and the same atoms of each slab alone, for up to three pairs of endings. The values are those of the pair with the highest work of separation less what its two cuts cost in the potential. Band edges are those of the unstrained bulk crystals in HSE06, plus any spin–orbit shift from r²SCAN in VASP, lined up by the atoms' potentials in each slab's middle, and followed to the interface along any field there.", "check_against_measurements": {"summary": "The barriers were compared with published measurements on 249 pairs, whatever face was measured and with a pair's two barriers related by its measured gap, and were 0.45 eV off for electrons and 0.53 for holes (root mean square), with the largest misses on wide gaps. Their differences between two substrates under one metal beat predicting none, though for electrons only narrowly without the gaps of over 5 eV, but those between two metals on one substrate didn't: they were 0.44 eV off against 0.38, though 70% of those measured at 0.2 eV or more had the right sign. The works were compared with those of 62 pairs, mostly from liquid drops on ceramics or glass and then raised by 28% (the median by which the solid metals' calculated surface energies exceed their liquids' measured surface tensions), and were 0.76 J/m² too high on average, most of all on nitrides, SiC and diamond, and their differences were worse than predicting none (1.04 against 0.54 J/m²). The dipole is unchecked. Where two metals' barriers were calculated to differ by 0.65 eV or more, the measured difference was typically a third of that, so a ranking of metals is the calculation's, and may not hold in real contacts. The 25 electron barriers that were calculated at 0.6 eV or less, with 1.5 eV or more for holes, were 0.5 eV too low on average. About a fifth of the library was added after this comparison: most of its magnets, ordered alloys and semimetals, every crystal of over 24 atoms, and those with Pr, Nd or a noble gas. Eleven electron barriers with those metals, seven of them Cr's, were then 0.77 eV off, or 0.43 without Cr on BN, which was 2.2 eV too low. Three more were stopped unfinished.", "properties": {"electron barrier": {"bar": "missed, with an error in a change of substrate of 0.63 eV, against a bar of 0.40 and 1.31 for predicting no change", "least_change_taken_as_resolved": "0.65 eV"}, "hole barrier": {"bar": "missed, with an error in a change of substrate of 0.80 eV, against a bar of 0.40 and 1.71 for predicting no change", "least_change_taken_as_resolved": "0.8 eV"}}, "failed": {"a barrier's change between two metals on one substrate": "an error of 0.44 eV, against a bar of 0.40 and 0.38 for predicting no change", "work of separation": "an error in a change of 1.04 J/m², against a bar of 0.45 and 0.54 for predicting no change"}}, "known_limit": "An outer plane is only partly filled on SrTiO₃(110) (which keeps O of a plane of O₂). Such a face's bare levels may be far from a real surface's, and so may the line-up where the crystals hardly bond. Against measurements of liquid metals on crystals with a gap, this method's works of separation did worse than predicting no change. They are those of ideal, clean faces, and can be many times the measured ones, above all on diamond, SiC and nitrides.", "warnings": ["Nothing tests whether the two crystals would react, or whether this interface could be grown. Other faces, endings or oxygen contents can give very different values."], "caution": "Some of these results are doubtful; see the notes after them.", "substrate": {"formula": "SrTiO3", "space_group": "Pm-3m", "lattice_lengths_A": [3.902, 3.902, 3.902], "face": "(110)", "cells_in_the_ending": 1, "outer_planes_before_relaxing": "O, SrTiO at 1.4 Å, O₂ at 2.8 Å", "hse06_gap_eV": 3.34, "spin_orbit_coupling_included": true, "bare_ionisation_energy_eV": 7.16, "bare_electron_affinity_eV": 3.82}, "film": {"formula": "Be", "space_group": "P6_3/mmc", "lattice_lengths_A": [2.261, 2.261, 3.574], "face": "(0001)", "cells_in_the_ending": 1, "outer_planes_before_relaxing": "Be, Be at 1.8 Å", "bare_work_function_eV": 5.43}, "fit": "10 cells of Be(0001) on 2 of SrTiO₃(110), with [1-100] along [001], in 43.1 Å² and 130 atoms; the film is strained by −0.4% and −2.4% in the plane and +0.1% along its normal", "values": {"electron_barrier_eV": 0.1, "hole_barrier_eV": 3.24, "work_of_separation_J_per_m2": 1.42, "shortest_distance_across_A": 1.62, "interface_dipole_eV": 1.51}, "standard_errors": {"electron_barrier_eV": 0.2, "hole_barrier_eV": 0.2}, "definitions": {"electron_barrier_eV": "The substrate's conduction edge less the Fermi level.", "hole_barrier_eV": "The Fermi level less the substrate's valence edge.", "work_of_separation_J_per_m2": "The energy to part the interface into two relaxed slabs, with the film still strained.", "shortest_distance_across_A": "The shortest distance between an atom of the substrate and one of the film.", "interface_dipole_eV": "How far joining raises the film's levels against the substrate's, from where a common vacuum level puts them.", "standard_errors": "Rough allowances for tied endings, a field in a slab or charge in r²SCAN's bands. They aren't statistical, and leave out the method's own error."}, "search": ["the learned potential PET-MAD, with D3's dispersion, relaxed 32 placings, and has a work of separation of 1.58 J/m² for this one", "SrTiO₃ ends, before relaxing and in one cell of its face, in O, SrTiO at 1.4 Å, O₂ at 2.8 Å", "Be ends, before relaxing and in one cell of its face, in Be, Be at 1.8 Å"], "other_endings": [], "bonding": "shortest distance across 1.62 Å (Be–O, the film's atom first); contacts within 1.17 times their covalent radii and 0.7 Å of both atoms' shortest: Be–O 13.9 per nm² at 1.62–1.69 Å, Be–Sr 4.6 per nm² at 2.96–3.21 Å, Be–Ti 2.3 per nm² at 2.96 Å", "structure": {"cell_A": [[3.902, 0.0, 0.0], [0.0, 11.036, 0.0], [0.0, 0.0, 43.2]], "symbols": "O Sr Ti O O O Sr Ti O O O Sr Ti O O O Sr Ti O O O Sr Ti O O O Sr Ti O O O Sr Ti O O O Sr Ti O O O Sr Ti O O O Sr Ti O O O Sr Ti O O O Sr Ti O O O Sr Ti O O O Sr Ti O O Be Be Be Be Be Be Be Be Be Be Be Be Be Be Be Be Be Be Be Be Be Be Be Be Be Be Be Be Be Be Be Be Be Be Be Be Be Be Be Be Be Be Be Be Be Be Be Be Be Be Be Be Be Be Be Be Be Be Be Be", "substrate_atoms": 70, "positions_from_the_learned_potential_A": [[1.95, 4.44, 6.99], [0.0, 0.07, 8.07], [1.95, 3.03, 8.02], [0.0, 2.6, 7.89], [1.95, 1.2, 9.31], [1.95, 3.96, 9.57], [0.0, 2.79, 10.84], [1.95, 0.07, 10.79], [0.0, 11.02, 10.8], [1.95, 4.14, 12.19], [1.95, 1.38, 12.19], [0.0, 0.0, 13.57], [1.95, 2.76, 13.57], [0.0, 2.76, 13.57], [1.95, 1.38, 14.95], [1.95, 4.14, 14.95], [0.0, 2.76, 16.33], [1.95, 0.0, 16.33], [0.0, 0.0, 16.33], [1.95, 4.14, 17.71], [1.95, 1.38, 17.71], [0.0, 0.0, 19.09], [1.95, 2.76, 19.09], [0.0, 2.76, 19.09], [1.95, 1.42, 20.54], [1.95, 4.17, 20.51], [3.89, 2.75, 21.77], [1.95, 11.0, 21.8], [0.01, 11.02, 21.85], [1.97, 4.13, 23.28], [1.99, 1.25, 23.36], [0.02, 10.97, 24.43], [1.93, 2.72, 24.47], [0.05, 2.72, 24.47], [2.13, 3.66, 26.2], [1.95, 9.96, 6.99], [0.0, 5.59, 8.07], [1.95, 8.55, 8.02], [0.0, 8.12, 7.89], [1.95, 6.72, 9.31], [1.95, 9.48, 9.57], [0.0, 8.31, 10.84], [1.95, 5.58, 10.79], [0.0, 5.5, 10.8], [1.95, 9.66, 12.19], [1.95, 6.9, 12.19], [0.0, 5.52, 13.57], [1.95, 8.28, 13.57], [0.0, 8.28, 13.57], [1.95, 6.9, 14.95], [1.95, 9.66, 14.95], [0.0, 8.28, 16.33], [1.95, 5.52, 16.33], [0.0, 5.52, 16.33], [1.95, 9.66, 17.71], [1.95, 6.9, 17.71], [0.0, 5.52, 19.09], [1.95, 8.28, 19.09], [0.0, 8.28, 19.09], [1.95, 6.95, 20.57], [1.96, 9.67, 20.48], [0.0, 8.29, 21.82], [1.94, 5.53, 21.82], [3.9, 5.55, 21.9], [1.93, 9.61, 23.25], [1.93, 6.81, 23.48], [3.88, 5.48, 24.49], [1.98, 8.28, 24.62], [3.86, 8.32, 24.63], [2.13, 10.12, 26.1], [0.22, 6.88, 36.21], [3.45, 7.99, 34.38], [0.22, 6.88, 32.59], [3.46, 7.99, 30.8], [0.27, 6.9, 29.05], [3.53, 7.91, 27.17], [0.22, 9.09, 36.21], [3.45, 10.19, 34.38], [0.22, 9.09, 32.59], [3.45, 10.19, 30.8], [0.21, 9.09, 28.97], [3.37, 10.19, 27.25], [2.17, 7.98, 36.21], [1.5, 9.09, 34.38], [2.17, 7.99, 32.59], [1.5, 9.09, 30.81], [2.21, 8.0, 29.0], [1.49, 9.05, 27.18], [0.22, 0.26, 36.21], [3.45, 1.36, 34.38], [0.22, 0.26, 32.59], [3.44, 1.36, 30.82], [0.21, 0.25, 29.01], [3.51, 1.37, 27.3], [2.17, 10.19, 36.21], [1.5, 0.26, 34.38], [2.17, 10.19, 32.59], [1.5, 0.26, 30.81], [2.15, 10.2, 29.07], [1.49, 0.31, 27.07], [0.22, 2.47, 36.21], [3.45, 3.57, 34.38], [0.22, 2.47, 32.59], [3.46, 3.57, 30.81], [0.21, 2.47, 29.0], [3.4, 3.62, 27.25], [2.17, 1.36, 36.21], [1.5, 2.47, 34.38], [2.17, 1.37, 32.59], [1.5, 2.46, 30.82], [2.16, 1.36, 28.99], [1.48, 2.44, 27.19], [0.22, 4.67, 36.21], [3.45, 5.78, 34.38], [0.22, 4.68, 32.59], [3.46, 5.78, 30.83], [0.22, 4.67, 29.04], [3.52, 5.84, 27.37], [2.17, 3.57, 36.21], [1.5, 4.68, 34.38], [2.17, 3.57, 32.59], [1.51, 4.68, 30.83], [2.15, 3.57, 29.11], [1.46, 4.75, 27.2], [2.17, 5.78, 36.21], [1.5, 6.88, 34.38], [2.17, 5.78, 32.59], [1.52, 6.89, 30.82], [2.19, 5.78, 29.02], [1.57, 6.89, 27.17]], "relaxed_positions_A": [[1.95, 4.44, 6.99], [0.0, 0.07, 8.07], [1.95, 3.03, 8.02], [0.0, 2.6, 7.89], [1.95, 1.2, 9.31], [1.95, 3.96, 9.57], [0.0, 2.79, 10.84], [1.95, 0.07, 10.79], [0.0, 11.02, 10.8], [1.95, 4.14, 12.19], [1.95, 1.38, 12.19], [0.0, 0.0, 13.57], [1.95, 2.76, 13.57], [0.0, 2.76, 13.57], [1.95, 1.38, 14.95], [1.95, 4.14, 14.95], [0.0, 2.76, 16.33], [1.95, 0.0, 16.33], [0.0, 0.0, 16.33], [1.95, 4.14, 17.71], [1.95, 1.38, 17.71], [0.0, 0.0, 19.09], [1.95, 2.76, 19.09], [0.0, 2.76, 19.09], [1.95, 1.42, 20.54], [1.95, 4.16, 20.51], [3.9, 2.76, 21.77], [1.95, 11.02, 21.8], [0.0, 11.04, 21.85], [1.96, 4.16, 23.3], [1.98, 1.28, 23.35], [-0.01, 11.01, 24.44], [1.94, 2.76, 24.47], [0.03, 2.76, 24.48], [2.1, 3.62, 26.26], [1.95, 9.96, 6.99], [0.0, 5.59, 8.07], [1.95, 8.55, 8.02], [0.0, 8.12, 7.89], [1.95, 6.72, 9.31], [1.95, 9.48, 9.57], [0.0, 8.31, 10.84], [1.95, 5.58, 10.79], [0.0, 5.5, 10.8], [1.95, 9.66, 12.19], [1.95, 6.9, 12.19], [0.0, 5.52, 13.57], [1.95, 8.28, 13.57], [0.0, 8.28, 13.57], [1.95, 6.9, 14.95], [1.95, 9.66, 14.95], [0.0, 8.28, 16.33], [1.95, 5.52, 16.33], [0.0, 5.52, 16.33], [1.95, 9.66, 17.71], [1.95, 6.9, 17.71], [0.0, 5.52, 19.09], [1.95, 8.28, 19.09], [0.0, 8.28, 19.09], [1.95, 6.95, 20.55], [1.95, 9.67, 20.48], [0.0, 8.3, 21.83], [1.95, 5.54, 21.81], [3.9, 5.56, 21.89], [1.92, 9.64, 23.27], [1.93, 6.85, 23.44], [3.88, 5.52, 24.46], [1.97, 8.3, 24.61], [3.87, 8.32, 24.62], [2.12, 10.06, 26.13], [0.23, 6.86, 36.3], [3.47, 7.96, 34.47], [0.23, 6.86, 32.68], [3.48, 7.97, 30.86], [0.29, 6.87, 29.1], [3.54, 7.88, 27.24], [0.23, 9.06, 36.3], [3.47, 10.17, 34.47], [0.23, 9.07, 32.68], [3.47, 10.17, 30.87], [0.22, 9.08, 29.01], [3.37, 10.14, 27.28], [2.18, 7.96, 36.3], [1.51, 9.07, 34.47], [2.18, 7.96, 32.68], [1.52, 9.06, 30.88], [2.23, 7.97, 29.05], [1.48, 9.0, 27.2], [0.23, 0.23, 36.3], [3.47, 1.34, 34.47], [0.23, 0.24, 32.68], [3.45, 1.34, 30.89], [0.23, 0.23, 29.07], [3.51, 1.32, 27.33], [2.18, 10.17, 36.3], [1.51, 0.24, 34.47], [2.18, 10.17, 32.68], [1.51, 0.24, 30.88], [2.17, 10.19, 29.14], [1.49, 0.26, 27.06], [0.23, 2.44, 36.3], [3.47, 3.55, 34.47], [0.23, 2.44, 32.68], [3.47, 3.55, 30.88], [0.21, 2.45, 29.03], [3.38, 3.59, 27.27], [2.18, 1.34, 36.3], [1.51, 2.44, 34.47], [2.18, 1.34, 32.68], [1.51, 2.43, 30.89], [2.18, 1.33, 29.03], [1.48, 2.38, 27.17], [0.23, 4.65, 36.3], [3.47, 5.75, 34.47], [0.23, 4.65, 32.68], [3.47, 5.76, 30.89], [0.22, 4.63, 29.08], [3.53, 5.82, 27.38], [2.18, 3.54, 36.3], [1.51, 4.65, 34.47], [2.18, 3.55, 32.68], [1.52, 4.66, 30.9], [2.16, 3.53, 29.17], [1.44, 4.75, 27.2], [2.18, 5.75, 36.3], [1.51, 6.86, 34.47], [2.18, 5.76, 32.68], [1.54, 6.86, 30.88], [2.21, 5.75, 29.06], [1.59, 6.86, 27.16]], "largest_force_eV_per_A": 0.029}, "notes_on_the_results": {"warnings": ["The Fermi level has reached r²SCAN's own conduction band, whose carriers hold it back, so the barriers are less sure. The edges are read just behind the relaxed atoms."]}, "run_times": ["structure search with the learned potential PET-MAD and D3 (130 atoms): 210 s on 16 vCPUs (AMD EPYC).", "r²SCAN+rVV10 potentials and edges of a bulk crystal in our DFT code (5 atoms): 4 s on 16 vCPUs (AMD EPYC).", "HSE06 band edges of a bulk crystal in our DFT code (5 atoms): 5 s on 16 vCPUs (Intel Xeon).", "r²SCAN+rVV10 relaxation of a slab in our DFT code, 3 runs (60 to 130 atoms): 45 to 183 s each on 16 vCPUs (AMD EPYC, Intel Xeon).", "r²SCAN+rVV10 single point of a slab in our DFT code, 3 runs (60 to 130 atoms): 20 to 206 s each on 16 vCPUs (AMD EPYC, Intel Xeon)."]}